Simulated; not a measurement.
{"formula": "SrPd2P4", "space_group": "Fddd", "property": "plasma frequency and Fermi velocity", "method": {"name": "r²SCAN", "program": "The DFT code and BoltzTraP2 26.3.1", "known_error": "In our tests on 28 metals, its plasma frequencies missed the measured ones by 13% in the median and were mostly too high, most of all in the magnets Fe and FeSn, at 1.7 and 2.6 times the measured."}, "notes": ["BoltzTraP2 interpolated the bands from 147 irreducible k-points. The sums over the Fermi surface are at 300 K, without spin–orbit coupling. The plasma frequency is Drude's, unscreened. All electrons are taken to have one mean free path λ, which isn't calculated. Correlations that make electrons heavier are left out."], "values": {"plasma_frequency_eV": 3.23, "rms_fermi_velocity_1e5_m_per_s": 4.54, "resistivity_times_mean_free_path_1e-16_ohm_m2": 22.8, "lowest_plasma_frequency_eV": 2.8, "highest_plasma_frequency_eV": 3.56, "resistivity_times_mean_free_path_along_best_axis_1e-16_ohm_m2": 18.2, "resistivity_times_mean_free_path_along_worst_axis_1e-16_ohm_m2": 30.5}, "structure": {"origin_choice": 2, "cell": {"a": 5.365, "b": 9.989, "c": 19.783}, "sites": [["Sr", "8a", 0.125, 0.125, 0.125], ["Pd", "16g", 0.125, 0.125, 0.5073], ["P", "32h", 0.0554, 0.3217, 0.5725]], "relaxed_in": "r²SCAN", "starting_structure": "a guess, made by putting other elements into another crystal's structure, and relaxing or resizing it with learned potentials"}, "ground_state": {"method": "r²SCAN", "program": "dft", "energy_above_hull_meV_per_atom": 39, "magnetic_order": "none"}, "notes_on_the_results": {"notes": ["The plasma frequency is 3.56 eV along b, 3.29 along a and 2.80 along c, with a root mean square of 3.23. On their own k-mesh, these sums have 0.37 states per eV and atom at the Fermi level.", "The resistivity times λ is 18.2 × 10⁻¹⁶ Ω m² along b, 22.8 along a and 30.5 along c, with a harmonic mean of 22.8."]}, "run_times": {"this_property": ["r²SCAN single point with band energies, 3 runs (14 atoms, 160 k-points): from 10 s (bands at 65 k-points) to 26 s (bands at 320 k-points) on 16 vCPUs (AMD EPYC), summing to 53 s.", "BoltzTraP2, band interpolation and Boltzmann transport, 2 runs (14 atoms, 6 bands): 3 s (147 irreducible k-points) and 5 s (65 irreducible k-points) on 4 vCPUs (AMD EPYC).", "Together these used 15 vCPU-minutes."]}}